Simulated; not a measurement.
{"formula": "Mg2Pt5Au", "space_group": "Pbam", "property": "orbital make-up of the electronic states", "method": {"name": "r²SCAN, with Löwdin's projections of the states", "program": "our DFT code", "known_error": "In our tests on 61 crystals, our DFT code and VASP agreed within 0.05 eV on a centre and 1 point on a share nine times in ten, but another choice of orbitals often changes a share by 10 to 60% of itself, and typically moves a centre by 0.1 eV, or by 0.3 for an early metal's d and 0.7 for a metal's p."}, "notes": ["Our DFT code projects the states on free atoms' orbitals, made orthogonal by Löwdin's method, and our own script averages over energy, so counts and shares are approximate.", "A shell's centre is the mean energy of the middle 80% of its filled states, over all its element's atoms, and its marks are the means around their 10% and 90% points. Its count includes its share of the bonds, so a formally empty shell has one too.", "Energies are from the Fermi level, and states are counted down to −12 eV. A shell may have gaps between its marks, so its centre is a mean and needn't be a level. Weight in a distant band can pull a mark far out, and the centre too.", "Densities of states are of both spins, and are converged to about 5%, except beside narrow peaks and in dips. Those at the Fermi level are averaged over about 0.1 eV, so beside a steep edge they take in its tail.", "The rest of the states lies in shells that aren't named, such as most elements' outer s, or in no orbital, as between the atoms. Most metals' empty p shells aren't projected on, so their neighbours' counts and shares take in part of that weight.", "These states are calculated without spin–orbit coupling, which would split Au 5d and Pt 5d."], "values": {"filled_shells": {"Pt 5d": {"electrons_per_atom": 9.1, "centre_eV": -3.08, "lower_mark_eV": -5.5, "upper_mark_eV": -0.9}, "Au 5d": {"electrons_per_atom": 9.7, "centre_eV": -4.74, "lower_mark_eV": -6.1, "upper_mark_eV": -2.1}}, "states_at_the_fermi_level_per_eV_per_atom": 0.79, "mean_states_per_eV_per_atom_in_ranges_from_the_fermi_level": {"−1.5 to 0 eV": 0.9, "−0.3 to 0 eV": 0.96, "0 to 0.3 eV": 0.63, "0 to 1.5 eV": 0.27}, "shares_at_the_fermi_level_percent": {"Pt 5d": 70, "Au 5d": 5, "the rest": 25}, "states_at_the_fermi_level_per_eV_per_atom_of_its_element": {"Pt 5d": 0.88, "Au 5d": 0.32}}, "structure": {"cell": {"a": 5.588, "b": 11.172, "c": 3.966}, "sites": [["Mg", "4g", 0.2499, 0.1256, 0], ["Pt", "2b", 0, 0, 0.5], ["Pt", "4g", 0.2556, 0.3718, 0], ["Pt", "4h", -0.0071, 0.7515, 0.5], ["Au", "2d", 0, 0.5, 0.5]], "relaxed_in": "r²SCAN", "starting_structure": "a guess, made by putting other elements into another crystal's structure, and relaxing or resizing it with learned potentials"}, "ground_state": {"method": "r²SCAN", "program": "our DFT code", "energy_above_hull_meV_per_atom": 21, "magnetic_order": "none"}, "notes_on_the_results": {"notes": ["Within 1.5 eV of the Fermi level the density of states, per eV and atom and averaged over about 0.1 eV, is highest (1.56) at the lower end of that range. Within 1.5 eV of the Fermi level it is lowest (0.10) at +1.45 eV."]}, "run_times": {"this_property": ["Our DFT code, r²SCAN single point with density of states (16 atoms, 252 k-points, 1,224-point k-mesh for the density of states): 1.7 min on 16 vCPUs (Intel Xeon)."]}}